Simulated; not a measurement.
{"material": "amorphous Si₆₀Al₃₂Y₈ oxynitride with 10% N", "family": "silicate, aluminate and oxynitride glasses", "design": {"Al": 32, "Mg": 0, "Sr": 0, "La": 0, "Y": 8, "Sc": 0, "Ta": 0, "Ti": 0, "nitrogen": 10}, "nominal_atomic_percent": {"Si": 22.11, "Al": 11.79, "Y": 2.95, "O": 56.84, "N": 6.32}, "method": "One small cell of this glass, which a learned potential quenched from the melt. r²SCAN in the DFT code relaxed the atoms without spin, in a cell whose volume the potential had set, and HSE06 was run on the result. A gap lies between a cell's highest filled and lowest empty levels at Γ, so tail and defect states count. The formation energy is from the elements' crystals and O₂ and N₂ molecules, with no correction. The quench is many orders of magnitude faster than any real melt's, and the glass has no hydrogen or pores, so a deposited film may be denser or lighter. This composition may crystallise, unmix or lose nitrogen when it is really melted.", "check_against_measurements": "None of these values has been checked against measurements.", "atoms_in_the_cell": {"Al": 9, "N": 5, "O": 45, "Si": 18, "Y": 2}, "shows_crystalline_order": false, "formation_energy_ev_per_atom": -2.814, "r2scan_gap_ev": 3.998, "hse06_gap_ev": 4.948, "relaxation": {"converged": true, "steps": 11, "energy_change_ev": -0.134, "largest_force_left_ev_per_angstrom": 0.029}, "structure_from_the_learned_potential": {"cubic_cell_side_angstrom": 10.188, "positions_angstrom": {"Al": [[0.754, 3.503, 8.913], [9.593, 2.175, 2.903], [7.519, 9.763, 6.945], [0.318, 0.811, 0.244], [2.098, 1.348, 4.68], [1.413, 9.148, 2.682], [2.81, 8.952, 0.072], [9.327, 7.381, 7.221], [8.105, 10.176, 2.657]], "N": [[4.64, 8.527, 4.008], [4.653, 1.588, 10.048], [7.057, 0.105, 1.042], [9.058, 8.964, 6.292], [8.888, 1.077, 4.287]], "O": [[7.236, 9.109, 3.705], [3.494, 2.075, 7.612], [0.233, 7.284, 8.562], [9.289, 0.088, 9.443], [2.321, 6.911, 7.244], [4.308, 1.123, 4.829], [9.571, 0.828, 1.788], [6.603, 2.165, 4.281], [4.533, 9.144, 0.486], [2.401, 7.735, 2.696], [2.576, 0.075, 3.495], [6.927, 9.488, 8.619], [7.804, 6.757, 8.063], [3.053, 9.925, 8.786], [3.237, 6.317, 4.859], [0.262, 3.555, 7.232], [4.434, 4.133, 0.838], [1.094, 2.347, 3.32], [1.489, 9.722, 0.962], [9.24, 5.843, 6.282], [6.151, 8.923, 6.196], [8.371, 3.571, 5.606], [0.535, 4.512, 4.672], [0.986, 0.471, 5.636], [2.446, 4.508, 2.681], [4.483, 6.115, 2.609], [5.253, 3.802, 8.529], [2.739, 7.339, 9.69], [3.181, 4.566, 6.922], [2.702, 2.987, 4.968], [8.265, 8.008, 0.193], [10.173, 9.104, 3.67], [6.904, 3.158, 0.292], [5.993, 6.737, 9.808], [1.538, 5.027, 9.187], [5.277, 3.434, 5.997], [4.757, 3.552, 3.346], [4.889, 0.674, 2.415], [8.766, 3.517, 2.193], [6.645, 6.718, 4.787], [7.499, 1.292, 6.672], [4.918, 6.455, 6.986], [1.677, 1.894, 9.53], [9.602, 3.05, 9.972], [8.295, 5.353, 0.199]], "Si": [[8.388, 3.774, 0.633], [3.666, 7.185, 3.524], [5.087, 2.591, 4.577], [7.924, 9.567, 9.945], [9.835, 9.902, 5.091], [5.342, 3.187, 10.067], [3.43, 6.091, 6.442], [6.263, 8.272, 4.669], [4.054, 4.592, 2.326], [5.368, 0.316, 0.896], [7.855, 1.999, 5.291], [7.586, 6.669, 9.727], [4.255, 3.451, 7.294], [1.654, 6.573, 8.736], [9.807, 4.355, 6.015], [1.74, 3.761, 3.915], [4.22, 10.12, 3.66], [3.224, 1.322, 9.038]], "Y": [[5.069, 8.097, 8.5], [6.873, 5.463, 6.393]]}}, "structure_relaxed_by_dft": {"cubic_cell_side_angstrom": 10.188, "positions_angstrom": {"Al": [[0.742, 3.5, 8.923], [9.585, 2.194, 2.918], [7.503, 9.778, 6.953], [0.306, 0.813, 0.244], [2.142, 1.327, 4.654], [1.368, 9.117, 2.675], [2.803, 8.937, 0.074], [9.337, 7.41, 7.203], [8.12, 10.166, 2.683]], "N": [[4.618, 8.511, 4.018], [4.664, 1.575, 10.066], [7.073, 0.075, 1.053], [9.047, 9.001, 6.289], [8.85, 1.106, 4.282]], "O": [[7.19, 9.16, 3.734], [3.453, 2.099, 7.672], [0.244, 7.288, 8.538], [9.292, 0.082, 9.439], [2.341, 6.907, 7.229], [4.263, 1.079, 4.823], [9.582, 0.862, 1.788], [6.517, 2.187, 4.326], [4.527, 9.133, 0.5], [2.35, 7.7, 2.746], [2.561, 0.061, 3.436], [6.922, 9.471, 8.632], [7.789, 6.804, 8.024], [3.013, 9.937, 8.807], [3.275, 6.258, 4.85], [0.262, 3.532, 7.24], [4.437, 4.134, 0.825], [1.081, 2.373, 3.391], [1.463, 9.682, 0.959], [9.266, 5.838, 6.286], [6.13, 8.914, 6.221], [8.396, 3.582, 5.57], [0.66, 4.524, 4.752], [0.991, 0.489, 5.599], [2.462, 4.503, 2.654], [4.473, 6.152, 2.558], [5.243, 3.803, 8.561], [2.749, 7.329, 9.674], [3.149, 4.553, 6.943], [2.864, 2.968, 4.858], [8.295, 8.0, 0.167], [10.112, 9.146, 3.64], [6.912, 3.163, 0.328], [6.023, 6.717, 9.816], [1.531, 5.023, 9.179], [5.237, 3.42, 6.033], [4.809, 3.621, 3.341], [4.901, 0.669, 2.422], [8.784, 3.548, 2.192], [6.633, 6.735, 4.759], [7.484, 1.31, 6.672], [4.938, 6.406, 6.975], [1.674, 1.902, 9.577], [9.595, 3.026, 9.976], [8.328, 5.336, 0.122]], "Si": [[8.407, 3.784, 0.632], [3.652, 7.172, 3.526], [4.968, 2.62, 4.592], [7.936, 9.557, 9.94], [9.816, 9.934, 5.085], [5.363, 3.175, 10.085], [3.447, 6.065, 6.443], [6.241, 8.294, 4.689], [4.071, 4.617, 2.307], [5.385, 0.287, 0.909], [7.802, 2.017, 5.286], [7.616, 6.671, 9.697], [4.241, 3.46, 7.335], [1.658, 6.567, 8.72], [9.836, 4.349, 6.024], [1.795, 3.767, 3.91], [4.2, 10.094, 3.635], [3.214, 1.315, 9.08]], "Y": [[5.1, 8.042, 8.5], [6.915, 5.471, 6.33]]}}, "run_times": ["a learned potential's quench at 7 K/ps in LAMMPS, 4 melts to a run, 4 runs (399 atoms): 3,030 to 3,105 s each on 4 vCPUs (AMD EPYC).", "a learned potential's quench of 6 small cells in LAMMPS (79 atoms): 215 s on 4 vCPUs (AMD EPYC).", "r²SCAN relaxation, 6 runs (79 to 81 atoms): 35 to 114 s each on 16 vCPUs (Intel Xeon).", "r²SCAN single point, 6 runs (79 to 81 atoms): 6 to 15 s each on 16 vCPUs (Intel Xeon).", "HSE06 single point, 6 runs (79 to 81 atoms): 18 to 27 s each on 16 vCPUs (Intel Xeon)."]}